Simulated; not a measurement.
{"material": "I4/mcm CuAl₂(101) on F-43m GaAs(110)", "family": "metals on semiconductors and insulators", "design": {"substrate": "GaAs", "film": "CuAl2", "fit": 1}, "method": "One abrupt interface between two stoichiometric slabs in vacuum, at 0 K, with the film strained to the substrate. Each crystal was relaxed beforehand in r²SCAN+rVV10 in VASP. The learned potential PET-MAD ranked its faces and endings, and with D3 chose the arrangement, and but for a ferromagnet set the film's thinning and inner displacements and each slab's far face, which DFT holds as they are. r²SCAN+rVV10 in our DFT code (PAW, 480 eV, dipole correction) relaxed up to 6 Å on each side of the interface, and the same atoms of each slab alone, for up to three pairs of endings. The values are those of the pair with the highest work of separation less what its two cuts cost in the potential. Band edges are those of the unstrained bulk crystals in HSE06, plus any spin–orbit shift from r²SCAN in VASP, lined up by the atoms' potentials in each slab's middle, and followed to the interface along any field there.", "check_against_measurements": {"summary": "The barriers were compared with published measurements on 249 pairs, whatever face was measured and with a pair's two barriers related by its measured gap, and were 0.45 eV off for electrons and 0.53 for holes (root mean square), with the largest misses on wide gaps. Their differences between two substrates under one metal beat predicting none, though for electrons only narrowly without the gaps of over 5 eV, but those between two metals on one substrate didn't: they were 0.44 eV off against 0.38, though 70% of those measured at 0.2 eV or more had the right sign. The works were compared with those of 62 pairs, mostly from liquid drops on ceramics or glass and then raised by 28% (the median by which the solid metals' calculated surface energies exceed their liquids' measured surface tensions), and were 0.76 J/m² too high on average, most of all on nitrides, SiC and diamond, and their differences were worse than predicting none (1.04 against 0.54 J/m²). The dipole is unchecked. Where two metals' barriers were calculated to differ by 0.65 eV or more, the measured difference was typically a third of that, so a ranking of metals is the calculation's, and may not hold in real contacts. The 25 electron barriers that were calculated at 0.6 eV or less, with 1.5 eV or more for holes, were 0.5 eV too low on average. About a fifth of the library was added after this comparison: most of its magnets, ordered alloys and semimetals, every crystal of over 24 atoms, and those with Pr, Nd or a noble gas. Eleven electron barriers with those metals, seven of them Cr's, were then 0.77 eV off, or 0.43 without Cr on BN, which was 2.2 eV too low. Three more were stopped unfinished.", "properties": {"electron barrier": {"bar": "missed, with an error in a change of substrate of 0.63 eV, against a bar of 0.40 and 1.31 for predicting no change", "least_change_taken_as_resolved": "0.65 eV"}, "hole barrier": {"bar": "missed, with an error in a change of substrate of 0.80 eV, against a bar of 0.40 and 1.71 for predicting no change", "least_change_taken_as_resolved": "0.8 eV"}}, "failed": {"a barrier's change between two metals on one substrate": "an error of 0.44 eV, against a bar of 0.40 and 0.38 for predicting no change", "work of separation": "an error in a change of 1.04 J/m², against a bar of 0.45 and 0.54 for predicting no change"}}, "known_limit": "Against measurements of liquid metals on crystals with a gap, this method's works of separation did worse than predicting no change. They are those of ideal, clean faces, and can be many times the measured ones, above all on diamond, SiC and nitrides. Our DFT code often warns that a k-mesh, which is shifted off Γ, lacks the crystal's symmetry. For 107 bulk crystals with that warning, the HSE06 gaps were within 0.1 eV of VASP's. Its effect on the slabs is untested.", "warnings": ["Nothing tests whether the two crystals would react, or whether this interface could be grown. Other faces, endings or oxygen contents can give very different values."], "substrate": {"formula": "GaAs", "space_group": "F-43m", "lattice_lengths_A": [5.65, 5.65, 5.65], "face": "(110)", "cells_in_the_ending": 1, "outer_planes_before_relaxing": "GaAs, GaAs at 2.0 Å", "hse06_gap_eV": 1.31, "spin_orbit_coupling_included": true, "bare_ionisation_energy_eV": 5.17, "bare_electron_affinity_eV": 3.86}, "film": {"formula": "CuAl2", "space_group": "I4/mcm", "lattice_lengths_A": [5.99, 5.99, 4.791], "face": "(101)", "cells_in_the_ending": 1, "outer_planes_before_relaxing": "Al, Cu at 0.3 Å, Al at 0.7 Å, Al at 1.9 Å", "bare_work_function_eV": 4.68}, "fit": "4 cells of CuAl₂(101) on 4 of GaAs(110), with [1-3-1] along [1-1-1], in 90.3 Å² and 180 atoms; the film is strained by +3.4% and −5.0% in the plane and +1.6% along its normal", "values": {"electron_barrier_eV": 0.58, "hole_barrier_eV": 0.73, "work_of_separation_J_per_m2": 1.22, "shortest_distance_across_A": 2.33, "interface_dipole_eV": 0.24}, "standard_errors": {}, "definitions": {"electron_barrier_eV": "The substrate's conduction edge less the Fermi level.", "hole_barrier_eV": "The Fermi level less the substrate's valence edge.", "work_of_separation_J_per_m2": "The energy to part the interface into two relaxed slabs, with the film still strained.", "shortest_distance_across_A": "The shortest distance between an atom of the substrate and one of the film.", "interface_dipole_eV": "How far joining raises the film's levels against the substrate's, from where a common vacuum level puts them."}, "search": ["the learned potential PET-MAD, with D3's dispersion, relaxed 32 placings, and has a work of separation of 1.32 J/m² for this one", "GaAs ends, before relaxing and in one cell of its face, in GaAs, GaAs at 2.0 Å", "CuAl₂ ends, before relaxing and in one cell of its face, in Al, Cu at 0.3 Å, Al at 0.7 Å, Al at 1.9 Å"], "other_endings": [], "bonding": "shortest distance across 2.33 Å (Cu–Ga, the film's atom first); contacts within 1.17 times their covalent radii and 0.7 Å of both atoms' shortest: Cu–Ga 4.4 per nm² at 2.33–2.82 Å, Cu–As 4.4 per nm² at 2.40–2.77 Å, Al–As 4.4 per nm² at 2.46–2.72 Å, Al–Ga 4.4 per nm² at 2.54–2.70 Å", "structure": {"cell_A": [[7.99, 5.65, 0.0], [-7.99, 5.65, 0.0], [0.0, 0.0, 50.4]], "symbols": "Ga As Ga As Ga As Ga As Ga As Ga As Ga As Ga As Ga As Ga As Ga As Ga As Ga As Ga As Ga As Ga As Ga As Ga As Ga As Ga As Ga As Ga As Ga As Ga As Ga As Ga As Ga As Ga As Ga As Ga As Ga As Ga As Ga As Ga As Ga As Ga As Ga As Ga As Ga As Ga As Ga As Ga As Ga As Ga As Ga As Ga As Ga As Ga As Al Cu Al Al Cu Al Al Cu Al Al Cu Al Al Cu Al Al Cu Al Al Cu Al Al Cu Al Al Cu Al Al Cu Al Al Cu Al Al Cu Al Al Cu Al Al Cu Al Al Cu Al Al Cu Al Al Cu Al Al Cu Al Al Cu Al Al Cu Al Al Cu Al Al Cu Al Al Cu Al Al Cu Al Al Cu Al Al Cu Al Al Cu Al Al Cu Al", "substrate_atoms": 96, "positions_from_the_learned_potential_A": [[-2.0, 8.07, 7.89], [-4.0, 6.88, 7.22], [-4.0, 5.66, 9.38], [5.99, 4.25, 9.48], [-2.0, 8.46, 11.48], [-4.0, 7.04, 11.44], [-3.99, 5.65, 13.46], [5.99, 4.24, 13.46], [-2.0, 8.47, 15.45], [-3.99, 7.06, 15.45], [-3.99, 5.65, 17.45], [5.99, 4.24, 17.45], [-2.0, 8.47, 19.45], [-3.99, 7.06, 19.45], [-3.99, 5.65, 21.45], [5.99, 4.24, 21.45], [-2.0, 8.47, 23.44], [-3.99, 7.06, 23.44], [-3.99, 5.64, 25.41], [-2.01, 9.86, 25.46], [-1.99, 8.5, 27.49], [-3.99, 7.06, 27.41], [-4.09, 5.77, 29.45], [5.98, 4.24, 29.53], [1.99, 2.42, 7.89], [-0.01, 1.23, 7.22], [-0.0, 0.01, 9.38], [1.99, 4.25, 9.48], [2.0, 2.81, 11.48], [-0.0, 1.39, 11.44], [0.0, 0.0, 13.46], [2.0, 4.24, 13.46], [2.0, 2.82, 15.45], [-0.0, 1.41, 15.45], [0.0, 0.0, 17.45], [2.0, 4.24, 17.45], [2.0, 2.82, 19.45], [0.0, 1.41, 19.45], [-0.0, 0.0, 21.45], [2.0, 4.24, 21.45], [2.0, 2.82, 23.44], [-0.0, 1.41, 23.44], [-0.01, 11.25, 25.4], [2.0, 4.27, 25.41], [2.0, 2.79, 27.32], [-0.01, 1.42, 27.36], [-0.32, 0.45, 29.53], [1.97, 4.22, 29.28], [1.99, 8.07, 7.89], [-0.01, 6.88, 7.22], [-0.0, 5.66, 9.38], [-6.0, 4.25, 9.48], [2.0, 8.46, 11.48], [-0.0, 7.04, 11.44], [0.0, 5.65, 13.46], [-5.99, 4.24, 13.46], [2.0, 8.47, 15.45], [-0.0, 7.06, 15.45], [-0.0, 5.65, 17.45], [2.0, 9.89, 17.45], [2.0, 8.47, 19.45], [0.0, 7.06, 19.45], [-0.0, 5.65, 21.45], [2.0, 9.89, 21.45], [2.0, 8.47, 23.44], [0.0, 7.06, 23.44], [-0.01, 5.68, 25.46], [2.0, 9.88, 25.47], [2.01, 8.44, 27.45], [-0.01, 7.07, 27.5], [0.05, 5.84, 29.64], [2.28, 9.52, 29.65], [-2.0, 2.42, 7.89], [3.99, 6.88, 7.22], [3.99, 5.66, 9.38], [-2.0, 4.25, 9.48], [-2.0, 2.81, 11.48], [3.99, 7.04, 11.44], [3.99, 5.65, 13.46], [-2.0, 4.24, 13.46], [-2.0, 2.82, 15.45], [3.99, 7.06, 15.45], [3.99, 5.65, 17.45], [-2.0, 4.24, 17.45], [-2.0, 2.82, 19.45], [3.99, 7.06, 19.45], [3.99, 5.65, 21.45], [-2.0, 4.24, 21.45], [-2.0, 2.82, 23.44], [3.99, 7.06, 23.44], [4.02, 5.65, 25.42], [-1.99, 4.26, 25.44], [-1.99, 2.86, 27.43], [4.03, 7.05, 27.42], [3.94, 5.69, 29.45], [-1.9, 4.21, 29.53], [-5.01, 4.34, 43.18], [-7.19, 5.45, 42.97], [0.43, 8.69, 42.57], [2.78, 7.87, 41.4], [0.4, 1.26, 41.01], [-5.97, 5.0, 40.68], [0.36, 8.91, 39.46], [1.96, 6.94, 39.13], [-0.4, 0.3, 38.77], [-6.09, 5.12, 37.61], [1.57, 8.34, 37.24], [-0.83, 9.22, 36.93], [-0.48, 0.42, 35.7], [1.13, 9.75, 35.39], [0.72, 7.34, 34.98], [-0.94, 9.36, 33.95], [-7.2, 5.48, 33.52], [2.31, 9.15, 33.23], [0.5, 7.36, 31.8], [0.33, 1.2, 31.62], [0.45, 10.01, 31.34], [-1.02, 1.51, 43.18], [-3.19, 2.63, 42.97], [4.43, 5.86, 42.57], [6.78, 5.05, 41.4], [-3.59, 4.08, 41.01], [-1.97, 2.17, 40.68], [4.36, 6.08, 39.46], [-2.03, 9.77, 39.13], [-4.4, 3.13, 38.77], [-2.1, 2.29, 37.61], [5.57, 5.52, 37.24], [3.17, 6.39, 36.93], [-4.43, 3.23, 35.68], [5.11, 6.95, 35.34], [4.71, 4.56, 35.03], [3.02, 6.53, 33.9], [-3.29, 2.64, 33.32], [6.38, 6.37, 33.16], [4.59, 4.86, 32.07], [-3.67, 4.17, 31.46], [3.42, 7.58, 31.2], [0.98, 5.75, 43.18], [-1.19, 6.86, 42.97], [-1.57, 4.45, 42.57], [0.79, 3.64, 41.4], [-1.59, 8.32, 41.01], [0.02, 6.41, 40.68], [-1.64, 4.67, 39.46], [-0.04, 2.71, 39.13], [-2.4, 7.36, 38.77], [-0.1, 6.53, 37.61], [-0.43, 4.1, 37.24], [-2.82, 4.98, 36.93], [-2.49, 7.49, 35.66], [-0.93, 5.53, 35.34], [-1.3, 3.14, 34.96], [-2.92, 5.09, 33.72], [-1.32, 6.97, 33.42], [0.16, 4.87, 33.11], [-1.29, 3.06, 31.72], [-1.68, 8.69, 31.58], [-2.45, 6.38, 31.32], [-3.01, 8.57, 43.18], [2.8, 4.04, 42.97], [-5.56, 7.28, 42.57], [-3.21, 6.46, 41.4], [2.4, 5.49, 41.01], [4.02, 3.59, 40.68], [2.36, 1.84, 39.46], [-4.03, 5.53, 39.13], [1.6, 4.54, 38.77], [3.89, 3.7, 37.61], [-4.42, 6.93, 37.24], [1.17, 2.16, 36.93], [1.48, 4.69, 35.66], [3.1, 2.72, 35.37], [-5.16, 5.92, 35.02], [1.03, 2.23, 33.97], [2.62, 4.14, 33.44], [-3.64, 8.01, 33.17], [-5.2, 6.15, 32.07], [2.14, 5.56, 31.53], [1.84, 3.0, 31.39]], "relaxed_positions_A": [[-2.0, 8.07, 7.89], [-4.0, 6.88, 7.22], [-4.0, 5.66, 9.38], [5.99, 4.25, 9.48], [-2.0, 8.46, 11.48], [-4.0, 7.04, 11.44], [-3.99, 5.65, 13.46], [5.99, 4.24, 13.46], [-2.0, 8.47, 15.45], [-3.99, 7.06, 15.45], [-3.99, 5.65, 17.45], [5.99, 4.24, 17.45], [-2.0, 8.47, 19.45], [-3.99, 7.06, 19.45], [-3.99, 5.65, 21.45], [5.99, 4.24, 21.45], [-2.0, 8.47, 23.44], [-3.99, 7.06, 23.44], [-3.99, 5.64, 25.42], [-2.0, 9.85, 25.45], [-1.98, 8.48, 27.48], [-3.98, 7.05, 27.4], [-4.04, 5.7, 29.44], [5.98, 4.24, 29.51], [1.99, 2.42, 7.89], [-0.01, 1.23, 7.22], [-0.0, 0.01, 9.38], [1.99, 4.25, 9.48], [2.0, 2.81, 11.48], [-0.0, 1.39, 11.44], [0.0, 0.0, 13.46], [2.0, 4.24, 13.46], [2.0, 2.82, 15.45], [0.0, 1.41, 15.45], [0.0, 0.0, 17.45], [2.0, 4.24, 17.45], [2.0, 2.82, 19.45], [0.0, 1.41, 19.45], [0.0, 0.0, 21.45], [2.0, 4.24, 21.45], [2.0, 2.82, 23.44], [0.0, 1.41, 23.44], [-0.01, 11.25, 25.4], [2.0, 4.26, 25.41], [2.01, 2.77, 27.34], [0.0, 1.41, 27.36], [-0.31, 0.44, 29.54], [1.99, 4.21, 29.3], [1.99, 8.07, 7.89], [-0.01, 6.88, 7.22], [-0.0, 5.66, 9.38], [-6.0, 4.25, 9.48], [2.0, 8.46, 11.48], [-0.0, 7.04, 11.44], [0.0, 5.65, 13.46], [-5.99, 4.24, 13.46], [2.0, 8.47, 15.45], [0.0, 7.06, 15.45], [0.0, 5.65, 17.45], [2.0, 9.89, 17.45], [2.0, 8.47, 19.45], [0.0, 7.06, 19.45], [0.0, 5.65, 21.45], [2.0, 9.89, 21.45], [2.0, 8.47, 23.44], [0.0, 7.06, 23.44], [-0.0, 5.67, 25.46], [2.01, 9.87, 25.46], [2.01, 8.43, 27.44], [0.0, 7.05, 27.49], [0.07, 5.84, 29.65], [2.29, 9.49, 29.64], [-2.0, 2.42, 7.89], [3.99, 6.88, 7.22], [3.99, 5.66, 9.38], [-2.0, 4.25, 9.48], [-2.0, 2.81, 11.48], [3.99, 7.04, 11.44], [3.99, 5.65, 13.46], [-2.0, 4.24, 13.46], [-2.0, 2.82, 15.45], [3.99, 7.06, 15.45], [3.99, 5.65, 17.45], [-2.0, 4.24, 17.45], [-2.0, 2.82, 19.45], [3.99, 7.06, 19.45], [3.99, 5.65, 21.45], [-2.0, 4.24, 21.45], [-2.0, 2.82, 23.44], [3.99, 7.06, 23.44], [4.02, 5.64, 25.42], [-1.99, 4.25, 25.44], [-1.98, 2.84, 27.43], [4.03, 7.05, 27.4], [3.96, 5.72, 29.46], [-1.87, 4.19, 29.53], [-5.07, 4.39, 43.25], [-7.25, 5.51, 43.05], [0.37, 8.74, 42.64], [2.72, 7.93, 41.47], [0.34, 1.31, 41.08], [-6.03, 5.05, 40.76], [0.3, 8.96, 39.54], [1.9, 7.0, 39.2], [-0.46, 0.36, 38.84], [-6.15, 5.17, 37.68], [1.51, 8.4, 37.31], [-0.89, 9.27, 37.01], [-0.51, 0.45, 35.78], [1.08, 9.78, 35.45], [0.71, 7.37, 35.01], [-1.0, 9.39, 33.93], [-7.23, 5.5, 33.57], [2.3, 9.15, 33.29], [0.51, 7.35, 31.84], [0.35, 1.22, 31.64], [0.48, 10.0, 31.37], [-1.08, 1.57, 43.25], [-3.25, 2.68, 43.05], [4.36, 5.92, 42.64], [6.72, 5.1, 41.47], [-3.65, 4.14, 41.08], [-2.03, 2.23, 40.76], [4.3, 6.14, 39.54], [-2.09, 9.82, 39.2], [-4.46, 3.18, 38.84], [-2.16, 2.35, 37.68], [5.51, 5.57, 37.31], [3.11, 6.45, 37.01], [-4.47, 3.27, 35.73], [5.09, 7.0, 35.4], [4.68, 4.59, 35.1], [3.01, 6.54, 33.92], [-3.3, 2.66, 33.35], [6.38, 6.44, 33.19], [4.62, 4.86, 32.15], [-3.69, 4.19, 31.52], [3.42, 7.58, 31.21], [0.92, 5.8, 43.25], [-1.25, 6.92, 43.05], [-1.63, 4.51, 42.64], [0.73, 3.69, 41.47], [-1.65, 8.37, 41.08], [-0.04, 6.47, 40.76], [-1.7, 4.72, 39.54], [-0.1, 2.76, 39.2], [-2.46, 7.42, 38.84], [-0.16, 6.58, 37.68], [-0.49, 4.16, 37.31], [-2.89, 5.04, 37.01], [-2.52, 7.52, 35.72], [-0.96, 5.57, 35.41], [-1.31, 3.18, 35.0], [-2.94, 5.11, 33.76], [-1.33, 6.99, 33.46], [0.17, 4.9, 33.19], [-1.27, 3.11, 31.78], [-1.66, 8.69, 31.57], [-2.5, 6.41, 31.33], [-3.07, 8.63, 43.25], [2.74, 4.09, 43.05], [-5.62, 7.33, 42.64], [-3.27, 6.52, 41.47], [2.34, 5.55, 41.08], [3.96, 3.64, 40.76], [2.3, 1.9, 39.54], [-4.09, 5.59, 39.2], [1.54, 4.59, 38.84], [3.83, 3.76, 37.68], [-4.48, 6.98, 37.31], [1.11, 2.21, 37.01], [1.47, 4.72, 35.74], [3.05, 2.75, 35.43], [-5.2, 5.95, 35.08], [0.99, 2.27, 33.96], [2.63, 4.16, 33.49], [-3.66, 8.0, 33.23], [-5.21, 6.13, 32.15], [2.14, 5.55, 31.55], [1.94, 2.98, 31.42]], "largest_force_eV_per_A": 0.021}, "run_times": ["structure search with the learned potential PET-MAD and D3 (180 atoms): 333 s on 16 vCPUs (AMD EPYC).", "r²SCAN+rVV10 potentials and edges of a bulk crystal in our DFT code (2 atoms): 9 s on 16 vCPUs (Intel Xeon).", "HSE06 band edges of a bulk crystal in our DFT code (2 atoms): 11 s on 16 vCPUs (Intel Xeon).", "r²SCAN+rVV10 relaxation of a slab in our DFT code, 3 runs (84 to 180 atoms): 66 to 430 s each on 16 vCPUs (AMD EPYC).", "r²SCAN+rVV10 single point of a slab in our DFT code (180 atoms): 424 s on 60 vCPUs (Intel Xeon).", "r²SCAN+rVV10 single point of a slab in our DFT code, 2 runs (84 to 96 atoms): 74 to 240 s each on 16 vCPUs (AMD EPYC, Intel Xeon)."]}